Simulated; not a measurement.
{"series": "Adsorption of the methylaluminium chlorides on amorphous HfO₂ with 6.7 F per nm², beyond DFT", "what_changes": "the number of Cl", "about": "These values are gathered from the members' own records, and the series may have further members that aren't given here. A pair of members is compared in the methods that have both. The methods disagree on it if two put it in opposite orders, each by more than any stated margin, and it's otherwise too close to tell if one is within that margin. Signs are counted likewise. A percentage is null where the mean size is within the margin. Agreement between methods doesn't show that they're right.", "quantities": [{"quantity": "adsorption energy, in eV", "methods_and_checks": ["Plane-wave PAW DFT, with one adsorbate in a periodic slab's cell. A learned potential proposed the poses, r²SCAN+rVV10 relaxed the best, and the other functionals took its lowest structure, which they relaxed again on metals and left as it was elsewhere, so another form may be lower in them. Each value is for the lowest structure found in which the adsorbate stays whole, counted from the clean slab and the free adsorbate, and is negative for binding. A member that reacted in every start, or in effect in its lowest structure, is missing. Reactions weren't searched for and no barrier was calculated, so a member with no remark on a lower product may be only metastable too. Members can also differ in their cell, as each one's coverage shows, and unlike surfaces in their slab's thickness and in how fully they're ended. The methods beyond DFT are single points on r²SCAN+rVV10's structures. The RPA takes the whole slab and PBEsol's orbitals, and rSE adds renormalised single excitations. A CCSD(T)-corrected value is RPA+rSE's on the slab, or failing that r²SCAN+rVV10's, plus CCSD(T)'s difference from it on a capped cluster."], "members": [{"member": "AlMe3", "note": "0.8 per nm²; Al bonded to the surface's O at 1.89 Å, reaching below the outermost atoms; counted from a metastable form of the clean slab; counted from the monomer, though its vapour can be largely dimers; in r²SCAN+rVV10 its class is unchecked against measurements; in RPA+rSE its class is unchecked against measurements", "RPA+rSE": -1.67, "RPA": -1.4, "r²SCAN+rVV10": -1.74, "rev-vdW-DF2": -1.38, "RPBE-D3": -1.36, "HSE06-D3": -1.84, "ωB97M-V": -1.76}, {"member": "AlMe2Cl", "note": "0.8 per nm²; Cl bonded to the surface's Hf at 2.66 Å, reaching below the outermost atoms; counted from a metastable form of the clean slab; counted from the monomer, though its vapour can be largely dimers; in r²SCAN+rVV10 its class is unchecked against measurements; in RPA+rSE its class is unchecked against measurements", "RPA+rSE": -1.99, "RPA": -1.74, "r²SCAN+rVV10": -2.03, "rev-vdW-DF2": -1.68, "RPBE-D3": -1.61, "HSE06-D3": -2.16, "ωB97M-V": -2.09}, {"member": "AlCl3", "note": "0.8 per nm²; Al bonded to the surface's F at 1.74 Å, reaching below the outermost atoms; counted from a metastable form of the clean slab; counted from the monomer, though its vapour can be largely dimers; in r²SCAN+rVV10 its class is unchecked against measurements; in RPA+rSE its class is unchecked against measurements", "RPA+rSE": -2.22, "RPA": -2.11, "r²SCAN+rVV10": -2.34, "rev-vdW-DF2": -1.95, "RPBE-D3": -1.75, "HSE06-D3": -2.4, "ωB97M-V": -2.29}], "agreement": {"margin": 0.05, "all methods": {"on_each_member's_sign": {"agree": 3, "disagree": 0}, "on_each_pair's_order": {"agree": 3, "disagree": 0}}, "RPA against RPA+rSE": {"on_each_member's_sign": {"agree": 3, "disagree": 0}, "on_each_pair's_order": {"agree": 3, "disagree": 0}, "mean_difference": 0.21, "mean_absolute_difference_as_percent_of_the_mean_size": 10.7, "mean_absolute_difference_in_changes_between_members_as_percent_of_their_mean_size": 29.1}, "r²SCAN+rVV10 against RPA+rSE": {"on_each_member's_sign": {"agree": 3, "disagree": 0}, "on_each_pair's_order": {"agree": 3, "disagree": 0}, "mean_difference": -0.0767, "mean_absolute_difference_as_percent_of_the_mean_size": 3.9, "mean_absolute_difference_in_changes_between_members_as_percent_of_their_mean_size": 14.5}, "rev-vdW-DF2 against RPA+rSE": {"on_each_member's_sign": {"agree": 3, "disagree": 0}, "on_each_pair's_order": {"agree": 3, "disagree": 0}, "mean_difference": 0.29, "mean_absolute_difference_as_percent_of_the_mean_size": 14.8, "mean_absolute_difference_in_changes_between_members_as_percent_of_their_mean_size": 7.3}, "RPBE-D3 against RPA+rSE": {"on_each_member's_sign": {"agree": 3, "disagree": 0}, "on_each_pair's_order": {"agree": 3, "disagree": 0}, "mean_difference": 0.387, "mean_absolute_difference_as_percent_of_the_mean_size": 19.7, "mean_absolute_difference_in_changes_between_members_as_percent_of_their_mean_size": 29.1}, "HSE06-D3 against RPA+rSE": {"on_each_member's_sign": {"agree": 3, "disagree": 0}, "on_each_pair's_order": {"agree": 3, "disagree": 0}, "mean_difference": -0.173, "mean_absolute_difference_as_percent_of_the_mean_size": 8.8, "mean_absolute_difference_in_changes_between_members_as_percent_of_their_mean_size": 1.8}, "ωB97M-V against RPA+rSE": {"on_each_member's_sign": {"agree": 3, "disagree": 0}, "on_each_pair's_order": {"agree": 3, "disagree": 0}, "mean_difference": -0.0867, "mean_absolute_difference_as_percent_of_the_mean_size": 4.4, "mean_absolute_difference_in_changes_between_members_as_percent_of_their_mean_size": 5.5}}}]}